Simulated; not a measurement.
{"material": "One layer of PtS₂ on one polar layer of CuBiP₂S₆, in both of its polarities", "series": ["One layer of a semiconductor on one of CuBiP₂S₆: the semiconductor, and with it the polar layer's strain changes", "One layer of PtS₂ on one polar layer: the polar layer, and with it that layer's strain changes"], "method": "Plane-wave PAW DFT in VASP, with static nuclei and a dipole correction, for a free-standing stack. It's relaxed in r²SCAN+rVV10 at 600 eV and 6×6 k-points, and again in each of rev-vdW-DF2 and optB86b-vdW, on that method's own lattice. The cell has √3×√3 of the semiconductor, on its own lattice, over 1×1 of the polar layer, which is strained to fit it. Their lattices are 30° apart. HSE06-D3(BJ) gives single points on the r²SCAN+rVV10 structures, at 450 eV and 3×3 k-points. Levels are generalised Kohn–Sham ones, on the mesh and the lines of symmetry, or for HSE06 on its mesh and at the main method's edges and valleys. Spin–orbit coupling is left out unless it's named, and starts with spin were tried in r²SCAN+rVV10. Each layer's type of structure is assumed, and it may never have been made in that form. In each polarity, every registry in which the layers share a threefold axis was roughly relaxed in rev-vdW-DF2, with the semiconductor as it is and turned by 60°, and all methods take the lowest. No lower symmetry was tried. The FFT grids are set by hand, so that compared runs share them, and VASP warns wherever one is under its accurate size.", "definitions": "The binding energy is against the layers alone on the same lattice, per area of one interface, and a spacing is between the facing planes of atoms. The potential's step is the electrostatic potential in the vacuum above less that below, and so is positive where the dipole points up. An electron's vacuum level is that much higher below than above. The polarisation is the dipole per area, which is ε₀ times the step. The moved electrons are those that cross the middle of a gap as the layers are put together. A layer's edge is its highest filled or lowest empty state that lies mostly on its atoms, and is null if under 70% of that state does, if it may be a nearly free state, if the filled and empty bands cross, or if none was among the calculated bands.", "known_errors": ["These junctions weren't checked against measurements. The polar layer's strain moves its band edges, and a real junction would have a moiré in its place.", "These methods' gaps, HSE06's included, are usually under a free layer's quasiparticle gap, so they can close the gap, and move charge across it, where a real junction wouldn't.", "That coupling would move an edge on those atoms by tenths of an eV, and usually narrow the gap."], "doubts": ["HSE06-D3(BJ)'s energy between the polarities is probably too large. In the first four junctions with Cu it was about twice r²SCAN+rVV10's, and nearly all from D3's pairwise term."], "layers_from_the_bottom": [{"layer": "CuBiP₂S₆", "structure": "of CuInP₂S₆'s type", "r²SCAN+rVV10": {"own_lattice_constant_A": 6.25, "strain_percent": -2.25, "size_of_its_own_step_V": 0.274}}, {"layer": "PtS₂", "structure": "octahedral (T)", "r²SCAN+rVV10": {"own_lattice_constant_A": 3.527, "strain_percent": 0.0, "size_of_its_own_step_V": 0.0}}], "polarities": {"its dipole towards the semiconductor, which lies on its side with the Cu": {"binding_energy_meV_per_A2": {"r²SCAN+rVV10": 18.78}, "spacing_A": {"r²SCAN+rVV10": 3.04, "rev-vdW-DF2": 2.94, "optB86b-vdW": 2.96}, "potential's_step_V": {"r²SCAN+rVV10": 0.148, "rev-vdW-DF2": 0.112, "optB86b-vdW": 0.109, "HSE06-D3(BJ)": 0.22}, "electrons_moved_up_to_the_semiconductor_1e12_per_cm2": {"r²SCAN+rVV10": [5.5]}, "gap_eV": {"r²SCAN+rVV10": 1.448, "rev-vdW-DF2": 1.302, "optB86b-vdW": 1.329, "HSE06": 1.998}, "valence_and_conduction_edges_against_the_vacuum_above_eV": {"r²SCAN+rVV10": [-6.074, -4.626], "rev-vdW-DF2": [-6.097, -4.795], "optB86b-vdW": [-6.065, -4.737], "HSE06": [-6.352, -4.354]}, "their_places_in_the_common_cell's_folded_zone": {"r²SCAN+rVV10": ["0.47 of the way from Γ to M, with 89% and 11% on the layers from the bottom", "0.72 of the way from Γ to K, with 4% and 96% on the layers from the bottom"], "HSE06": ["0.47 of the way from Γ to M, with 88% and 12% on the layers from the bottom", "0.72 of the way from Γ to K, with 3% and 97% on the layers from the bottom"]}, "alignment": {"r²SCAN+rVV10": "staggered, with the valence edge on the polar layer and the conduction edge on the semiconductor", "rev-vdW-DF2": "staggered, with the valence edge on the polar layer and the conduction edge on the semiconductor", "optB86b-vdW": "staggered, with the valence edge on the polar layer and the conduction edge on the semiconductor", "HSE06": "staggered, with the valence edge on the polar layer and the conduction edge on the semiconductor"}, "semiconductor's_valence_and_conduction_edges_over_the_polar_layer's_eV": {"r²SCAN+rVV10": [null, -0.942], "rev-vdW-DF2": [null, -0.8], "optB86b-vdW": [null, -0.792], "HSE06": [null, -0.928]}, "semiconductor's_edges_against_the_vacuum_below_the_polar_layer_eV": {"r²SCAN+rVV10": [null, -4.774], "rev-vdW-DF2": [null, -4.907], "optB86b-vdW": [null, -4.845], "HSE06": [null, -4.574]}}, "its dipole away from the semiconductor, which lies on its side without the Cu": {"binding_energy_meV_per_A2": {"r²SCAN+rVV10": 17.37}, "spacing_A": {"r²SCAN+rVV10": 3.09, "rev-vdW-DF2": 2.99, "optB86b-vdW": 3.0}, "potential's_step_V": {"r²SCAN+rVV10": -0.448, "rev-vdW-DF2": -0.479, "optB86b-vdW": -0.47, "HSE06-D3(BJ)": -0.399}, "electrons_moved_up_to_the_semiconductor_1e12_per_cm2": {"r²SCAN+rVV10": [5.61]}, "gap_eV": {"r²SCAN+rVV10": 1.731, "rev-vdW-DF2": 1.54, "optB86b-vdW": 1.558, "HSE06": 2.315}, "valence_and_conduction_edges_against_the_vacuum_above_eV": {"r²SCAN+rVV10": [-6.367, -4.636], "rev-vdW-DF2": [-6.353, -4.813], "optB86b-vdW": [-6.309, -4.752], "HSE06": [-6.682, -4.367]}, "their_places_in_the_common_cell's_folded_zone": {"r²SCAN+rVV10": ["0.47 of the way from Γ to M, with 78% and 22% on the layers from the bottom", "0.72 of the way from Γ to K, with 4% and 96% on the layers from the bottom"], "HSE06": ["0.47 of the way from Γ to M, with 78% and 22% on the layers from the bottom", "0.72 of the way from Γ to K, with 4% and 96% on the layers from the bottom"]}, "alignment": {"r²SCAN+rVV10": "staggered, with the valence edge on the polar layer and the conduction edge on the semiconductor", "rev-vdW-DF2": "mixed, with the valence edge on both and the conduction edge on the semiconductor", "optB86b-vdW": "mixed, with the valence edge on both and the conduction edge on the semiconductor", "HSE06": "staggered, with the valence edge on the polar layer and the conduction edge on the semiconductor"}, "semiconductor's_valence_and_conduction_edges_over_the_polar_layer's_eV": {"r²SCAN+rVV10": [null, null], "rev-vdW-DF2": [null, null], "optB86b-vdW": [null, null], "HSE06": [null, null]}, "semiconductor's_edges_against_the_vacuum_below_the_polar_layer_eV": {"r²SCAN+rVV10": [null, -4.188], "rev-vdW-DF2": [null, -4.333], "optB86b-vdW": [null, -4.282], "HSE06": [null, -3.967]}}}, "changes_as_the_dipole_turns_towards_the_semiconductor": {"energy_meV_per_A2": {"r²SCAN+rVV10": -1.41, "rev-vdW-DF2": -1.15, "optB86b-vdW": -1.11, "HSE06-D3(BJ)": -3.29}, "methods_agree_on_the_lower_polarity": "yes", "potential's_step_V": {"r²SCAN+rVV10": 0.596, "rev-vdW-DF2": 0.591, "optB86b-vdW": 0.579, "HSE06-D3(BJ)": 0.619}, "mean_electrostatic_potential_at_the_semiconductor's_atoms_over_the_polar_layer's_V": {"r²SCAN+rVV10": 0.331, "rev-vdW-DF2": 0.336, "optB86b-vdW": 0.322, "HSE06": 0.35}}, "r²SCAN+rVV10_structure_with_the_dipole_towards_the_semiconductor": {"cell_A": [[5.2909, -3.0547, 0.0], [5.2909, 3.0547, 0.0], [0.0, 0.0, 24.0]], "fractional_positions": {"Cu": "0.0000 0.0000 0.4492", "Bi": "0.3333 0.3333 0.3705", "P": "0.6667 0.6667 0.4295; 0.6667 0.6667 0.3347", "S": "0.6438 0.9937 0.4573; 0.3280 0.9526 0.3112; 0.3625 0.6438 0.4573; 0.7195 0.3280 0.3112; 0.9937 0.3625 0.4573; 0.9526 0.7195 0.3112; 0.0000 0.0000 0.5839; 0.6663 0.0000 0.6881; 0.3333 0.3333 0.5842; 0.0000 0.3337 0.6881; 0.6667 0.6667 0.5844; 0.3337 0.6663 0.6881", "Pt": "0.3334 0.0000 0.6360; 0.6665 0.3334 0.6360; 0.0000 0.6665 0.6360"}}, "run_times": ["r²SCAN+rVV10 relaxation in VASP, 2 runs (3 atoms): 111 to 285 s each on 8 vCPUs (AMD EPYC).", "r²SCAN+rVV10 relaxation in VASP, 3 runs (10 atoms): 746 to 1,774 s each on 16 vCPUs (AMD EPYC).", "rev-vdW-DF2 relaxation in VASP, 2 runs (3 to 10 atoms): 74 to 945 s each on 8 vCPUs (AMD EPYC).", "rev-vdW-DF2 relaxation in VASP, 15 runs (10 to 19 atoms): 332 to 1,584 s each on 16 vCPUs (AMD EPYC, Intel Xeon).", "r²SCAN+rVV10 relaxation in VASP, 3 runs (19 atoms): 634 to 1,803 s each on 32 vCPUs (AMD EPYC, Intel Xeon).", "r²SCAN+rVV10 single point and bands in VASP, 2 runs (19 atoms): 633 to 759 s each on 32 vCPUs (AMD EPYC).", "r²SCAN+rVV10 single points in VASP (9 atoms): 405 s on 16 vCPUs (AMD EPYC).", "rev-vdW-DF2 single point and bands in VASP, 2 runs (19 atoms): 515 to 539 s each on 32 vCPUs (AMD EPYC).", "rev-vdW-DF2 single point and bands with spin–orbit coupling in VASP, 2 runs (19 atoms): 2,719 to 3,134 s each on 32 vCPUs (AMD EPYC, Intel Xeon).", "rev-vdW-DF2 single points in VASP (9 atoms): 304 s on 8 vCPUs (AMD EPYC).", "optB86b-vdW relaxation in VASP, 2 runs (3 to 10 atoms): 47 to 945 s each on 8 vCPUs (AMD EPYC).", "optB86b-vdW relaxation in VASP, 3 runs (10 to 19 atoms): 711 to 1,469 s each on 16 vCPUs (AMD EPYC).", "optB86b-vdW single point and bands in VASP, 2 runs (19 atoms): 487 to 555 s each on 32 vCPUs (AMD EPYC, Intel Xeon).", "optB86b-vdW single points in VASP (9 atoms): 331 s on 8 vCPUs (AMD EPYC).", "r²SCAN+rVV10 single points with spin in VASP, 2 runs (19 atoms): 1,337 to 1,417 s each on 32 vCPUs (AMD EPYC, Intel Xeon).", "r²SCAN+rVV10 single points of the layers, together and alone, in VASP, 2 runs (19 atoms): 565 to 627 s each on 32 vCPUs (AMD EPYC, Intel Xeon).", "HSE06-D3(BJ) single point in VASP, 2 runs (19 atoms): 867 to 1,112 s each on 32 vCPUs (Intel Xeon)."]}